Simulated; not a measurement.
{"formula": "Sr3Ge5", "space_group": "P-62m", "property": "Bader charges", "method": {"name": "r²SCAN, with Bader's analysis of the density", "program": "our DFT code", "known_error": "In our tests on over 100 crystals, our DFT code's and VASP's mean charges of an element differed by 0.01 e in the median, and by about 0.3 e at most, in perchlorates, where our DFT code's match a calculation with all the electrons."}, "notes": ["A Bader charge is not an oxidation state: in a salt it's usually smaller, and in an alloy it also counts how the atoms share the space.", "Our own script averages the atoms' charges, and gives any maximum of the density on a bond between two like atoms of a non-metal or metalloid to those atoms.", "Electrons between the atoms, as in an electride, count as an atom's unless the density has a maximum there."], "caution": "The crystal's structure or ground state is in some doubt; see the notes after the results.", "values": {"mean_charges_e": {"Sr": 1.37, "Ge": -0.82}, "mean_basin_volumes_Å3": {"Sr": 20.6, "Ge": 30.6}}, "structure": {"cell": {"a": 7.354, "c": 4.589}, "sites": [["Sr", "3f", 0.3365, 0, 0], ["Ge", "2d", "1/3", "2/3", 0.5], ["Ge", "3g", 0.6822, 0, 0.5]], "relaxed_in": "r²SCAN", "starting_structure": "a guess, made by putting other elements into another crystal's structure, and relaxing or resizing it with learned potentials"}, "ground_state": {"method": "r²SCAN", "program": "our DFT code", "energy_above_hull_meV_per_atom": 18, "magnetic_order": "none"}, "notes_on_the_results": {"notes": ["The remaining notes are on the crystal's structure and ground state.", "Learned potentials relaxed some other structures of this formula and put them higher, and DFT didn't calculate them, so one may still be lower."]}, "run_times": {"this_property": ["Our DFT code, r²SCAN single point with Bader charges (8 atoms, 539 k-points): 23 s on 4 vCPUs (AMD EPYC)."]}}